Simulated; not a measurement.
{"material": "C2/m AlNbO₄(001) on C2/m Sb₂AsS₂(20-1)", "family": "junctions of semiconductors and insulators", "design": {"substrate": "Sb2AsS2", "film": "AlNbO4", "fit": 1}, "method": "One abrupt interface between two stoichiometric slabs in vacuum, at 0 K, with the film strained to the substrate. Indices are on the axes of each space group's standard setting. Each crystal was relaxed beforehand in r²SCAN+rVV10 in VASP. The learned potential PET-MAD ranked its faces and endings, and with D3 chose the arrangement, and but for magnetic metals and some other magnets set the film's thinning and inner displacements and each slab's far face, which DFT holds as they are. r²SCAN+rVV10 in our DFT code (PAW, 480 eV, dipole correction) relaxed up to 6 Å on each side of the interface, and the same atoms of each slab alone, for up to three pairs of endings. The values are those of the pair with the highest work of separation less the cost of its two cuts, which is the potential's less what the bare slabs gain in DFT. Band edges are those of the unstrained bulk crystals in HSE06, plus any spin–orbit shift from r²SCAN in VASP, lined up by the atoms' potentials in each slab's middle, and followed to the interface along any field there.", "check_against_measurements": {"summary": "The valence offsets were compared with published measurements on 103 pairs, whatever face was measured, and the conduction offsets on 40, many of them derived from measured gaps. They were 0.91 and 0.93 eV off (root mean square). Half of the valence offsets were within 0.38 eV, but 19 missed by over 1 eV, and the worst by 3.9 eV. Sorted afterwards, those with a face that is said to be made neutral by a partly filled plane, or with a warning of a field, did no better than predicting no change, and those with a gap of over 6 eV were about 1.2 eV off. The work and the dipole are unchecked. About a fifth of the library was added after this comparison: most of its magnets, ordered alloys and semimetals, every crystal of over 24 atoms, and those with Pr, Nd or a noble gas.", "properties": {"valence offset": {"bar": "missed, with a mean error in a change of 0.92 eV, against a bar of 0.35 and 1.76 for predicting no change", "least_change_taken_as_resolved": "0.95 eV"}, "conduction offset": {"bar": "missed, with a mean error in a change of 0.70 eV, against a bar of 0.35 and 1.42 for predicting no change", "least_change_taken_as_resolved": "0.95 eV"}}}, "known_limit": "Our DFT code often warns that a k-mesh, which is shifted off Γ, lacks the crystal's symmetry. For 107 bulk crystals with that warning, the HSE06 gaps were within 0.1 eV of VASP's. Its effect on the slabs is untested.", "warnings": ["Nothing tests how far the two crystals would react in time, or whether this interface could be grown. Other faces, endings or oxygen contents can give very different values."], "substrate": {"formula": "Sb2AsS2", "space_group": "C2/m", "lattice_lengths_A": [10.871, 3.943, 12.561], "face": "(20-1)", "cells_in_the_ending": 1, "outer_planes_before_relaxing": "Sb₂AsS, S at 0.5 Å, SbAsS₂ at 2.6 Å, Sb at 2.9 Å", "on_the_relaxed_bare_face": "each element's outermost atom lies at a depth of 0.0 Å for Sb, 0.2 Å for S and 0.2 Å for As", "hse06_gap_eV": 0.61, "r2scan_rvv10_gap_without_spin_orbit_coupling_eV": 0.35, "spin_orbit_coupling_included": true, "bare_ionisation_energy_eV": 4.52, "bare_electron_affinity_eV": 3.92}, "film": {"formula": "AlNbO4", "space_group": "C2/m", "lattice_lengths_A": [12.107, 3.755, 6.469], "face": "(001)", "cells_in_the_ending": 1, "outer_planes_before_relaxing": "AlO₂, NbO at 0.5 Å, O at 2.1 Å, O at 2.4 Å", "on_the_relaxed_bare_face": "each element's outermost atom lies at a depth of 0.0 Å for O, 0.4 Å for Al and 0.7 Å for Nb", "note": "The lattice lengths are the unstrained crystal's, and the bare levels the strained film's.", "hse06_gap_eV": 5.12, "r2scan_rvv10_gap_without_spin_orbit_coupling_eV": 4.04, "spin_orbit_coupling_included": true, "bare_ionisation_energy_eV": 8.38, "bare_electron_affinity_eV": 3.26}, "fit": "4 cells of AlNbO₄(001) on 2 of Sb₂AsS₂(20-1), with [1-30] along [010], in 90.2 Å² and 244 atoms; the film is strained by +4.0% and −4.6% in the plane and +0.3% along its normal", "values": {"valence_offset_eV": -3.81, "conduction_offset_eV": 0.7, "work_of_separation_J_per_m2": 0.4, "shortest_distance_across_A": 3.01, "interface_dipole_eV": 0.04, "alignment": "straddling (type I), with the lower conduction edge in Sb₂AsS₂ and the higher valence edge in Sb₂AsS₂"}, "standard_errors": {}, "definitions": {"valence_offset_eV": "The film's valence edge less the substrate's.", "conduction_offset_eV": "The film's conduction edge less the substrate's.", "work_of_separation_J_per_m2": "The energy to part the interface into two relaxed slabs, with the film still strained.", "shortest_distance_across_A": "The shortest distance between an atom of the substrate and one of the film.", "interface_dipole_eV": "How far joining raises the film's levels against the substrate's, from where a common vacuum level puts them."}, "search": ["the learned potential PET-MAD, with D3's dispersion, relaxed 32 placings, and has a work of separation of 0.38 J/m² for this one", "Sb₂AsS₂ ends, before relaxing and in one cell of its face, in Sb₂AsS, S at 0.5 Å, SbAsS₂ at 2.6 Å, Sb at 2.9 Å", "AlNbO₄ ends, before relaxing and in one cell of its face, in AlO₂, NbO at 0.5 Å, O at 2.1 Å, O at 2.4 Å"], "other_endings": [], "bonding": "shortest distance across 3.01 Å (O–Sb, the film's atom first); contacts within 1.17 times their covalent radii and 0.7 Å of both atoms' shortest: none", "structure": {"cell_A": [[-7.887, 0.0, 0.0], [-1.972, -11.437, 0.0], [0.0, 0.0, 57.6]], "symbols": "Sb S As Sb S S Sb As S Sb Sb S As Sb S S Sb As S Sb Sb S As Sb S S Sb As S Sb Sb S As Sb S S Sb As S Sb Sb S As Sb S S Sb As S Sb Sb S As Sb S S Sb As S Sb Sb S As Sb S S Sb As S Sb Sb S As Sb S S Sb As S Sb Sb S As Sb S S Sb As S Sb Sb S As Sb S S Sb As S Sb O O Al O Nb O O Nb O Al O O O O Al O Nb O O Nb O Al O O O O Al O Nb O O Nb O Al O O O O Al O Nb O O Nb O Al O O O O Al O Nb O O Nb O Al O O O O Al O Nb O O Nb O Al O O O O Al O Nb O O Nb O Al O O O O Al O Nb O O Nb O Al O O O O Al O Nb O O Nb O Al O O O O Al O Nb O O Nb O Al O O O O Al O Nb O O Nb O Al O O O O Al O Nb O O Nb O Al O O", "substrate_atoms": 100, "positions_from_the_learned_potential_A": [[-3.95, -8.2, 6.74], [-5.92, -11.09, 6.91], [-5.92, -6.39, 6.93], [-5.91, -1.64, 6.93], [-3.94, -3.49, 7.17], [-3.94, -8.93, 9.09], [-5.92, -10.78, 9.33], [-5.92, -6.03, 9.33], [-5.91, -1.34, 9.35], [-3.95, -4.21, 9.55], [-5.92, -8.1, 12.11], [-3.94, -11.0, 12.35], [-3.94, -6.28, 12.36], [-3.94, -1.57, 12.36], [-5.92, -3.41, 12.62], [-5.92, -8.81, 14.51], [-3.94, -10.66, 14.77], [-3.94, -5.95, 14.77], [-3.94, -1.23, 14.78], [-5.92, -4.12, 15.02], [-3.94, -7.99, 17.54], [-5.92, -10.88, 17.78], [-5.92, -6.17, 17.79], [-5.92, -1.45, 17.8], [-3.94, -3.3, 18.06], [-3.94, -8.7, 19.94], [-5.92, -10.55, 20.2], [-5.92, -5.83, 20.21], [-5.92, -1.12, 20.22], [-3.94, -4.01, 20.46], [-5.92, -7.88, 22.98], [-3.94, -10.77, 23.22], [-3.94, -6.05, 23.23], [-3.94, -1.34, 23.23], [-5.92, -3.19, 23.49], [-5.92, -8.59, 25.38], [-3.94, -10.43, 25.64], [-3.94, -5.72, 25.64], [-3.94, -1.0, 25.65], [-5.92, -3.9, 25.89], [-3.94, -7.79, 28.46], [-5.9, -10.64, 28.62], [-5.91, -5.97, 28.7], [-5.85, -1.13, 28.63], [-3.92, -3.05, 28.8], [-3.91, -8.48, 30.84], [-5.87, -10.51, 31.09], [-5.91, -5.52, 31.08], [-5.86, -0.93, 31.05], [-3.95, -3.68, 31.18], [-7.89, -8.2, 6.74], [-1.97, -11.09, 6.91], [-1.98, -6.39, 6.93], [-1.97, -1.64, 6.93], [-7.89, -3.49, 7.17], [-7.89, -8.93, 9.09], [-1.97, -10.78, 9.33], [-1.98, -6.03, 9.33], [-1.97, -1.34, 9.35], [-7.89, -4.21, 9.55], [-1.97, -8.1, 12.11], [-7.89, -11.0, 12.35], [-7.89, -6.28, 12.36], [-7.89, -1.57, 12.36], [-1.97, -3.41, 12.62], [-1.97, -8.81, 14.51], [-7.89, -10.66, 14.77], [-7.89, -5.95, 14.77], [-7.89, -1.23, 14.78], [-1.97, -4.12, 15.02], [-7.89, -7.99, 17.54], [-1.97, -10.88, 17.78], [-1.97, -6.17, 17.79], [-1.97, -1.45, 17.8], [-7.89, -3.3, 18.06], [-7.89, -8.7, 19.94], [-1.97, -10.55, 20.2], [-1.97, -5.83, 20.21], [-1.97, -1.12, 20.22], [-7.89, -4.01, 20.46], [-1.97, -7.88, 22.98], [-7.89, -10.77, 23.22], [-7.89, -6.05, 23.23], [-7.89, -1.34, 23.23], [-1.97, -3.19, 23.49], [-1.97, -8.59, 25.38], [-7.89, -10.43, 25.64], [-7.89, -5.72, 25.64], [-7.89, -1.0, 25.65], [-1.97, -3.9, 25.89], [-7.89, -7.78, 28.5], [-1.95, -10.61, 28.62], [-1.98, -5.96, 28.68], [-1.91, -1.23, 28.62], [-7.88, -3.04, 28.86], [-7.89, -8.5, 30.89], [-1.97, -10.22, 31.03], [-2.01, -5.54, 31.07], [-1.97, -0.95, 31.04], [-7.91, -3.75, 31.24], [-9.14, -10.15, 50.86], [-6.89, -1.76, 50.71], [-5.96, -0.03, 50.46], [-4.52, -1.35, 50.57], [-2.39, -8.84, 50.19], [-8.06, -11.42, 48.67], [-2.28, -8.94, 48.41], [-5.96, -0.07, 46.89], [-6.8, -1.85, 46.7], [-2.42, -8.85, 46.56], [-4.4, -1.48, 46.33], [-9.04, -10.13, 46.29], [-5.79, -0.13, 44.61], [-2.53, -8.78, 44.57], [-4.51, -1.41, 44.36], [-2.6, -11.28, 44.18], [-8.87, -10.19, 43.98], [-4.67, -1.34, 42.53], [-8.77, -10.31, 42.2], [-4.57, -1.45, 40.74], [-2.46, -8.95, 40.54], [-8.93, -10.24, 40.37], [-0.56, -0.0, 40.15], [-5.68, -0.09, 40.11], [-4.4, -1.52, 38.43], [-9.04, -10.17, 38.39], [-2.63, -11.38, 38.18], [-7.13, -1.22, 38.01], [-5.51, -0.14, 37.85], [-2.77, -11.26, 36.32], [-5.38, -0.2, 36.06], [-2.67, -11.38, 34.54], [-8.92, -10.29, 34.14], [-5.51, -0.17, 34.29], [-7.05, -1.3, 34.06], [-3.8, -10.07, 33.82], [-6.68, -7.29, 50.86], [-6.39, -10.34, 50.71], [-5.47, -8.61, 50.46], [-4.02, -9.92, 50.57], [-7.81, -5.99, 50.19], [-5.6, -8.56, 48.67], [-7.7, -6.08, 48.41], [-5.47, -8.65, 46.89], [-6.3, -10.42, 46.7], [-7.85, -5.99, 46.56], [-3.91, -10.05, 46.33], [-6.58, -7.28, 46.29], [-5.29, -8.7, 44.61], [-7.95, -5.92, 44.57], [-4.02, -9.99, 44.36], [-8.02, -8.42, 44.18], [-6.4, -7.33, 43.98], [-4.18, -9.92, 42.53], [-6.3, -7.45, 42.2], [-4.08, -10.03, 40.74], [-7.88, -6.09, 40.54], [-6.47, -7.38, 40.37], [-7.95, -8.58, 40.15], [-5.19, -8.66, 40.11], [-3.9, -10.09, 38.43], [-6.57, -7.31, 38.39], [-8.05, -8.52, 38.18], [-6.64, -9.8, 38.03], [-5.01, -8.72, 37.84], [-8.18, -8.44, 36.32], [-4.88, -8.84, 36.06], [-8.07, -8.52, 34.53], [-6.44, -7.46, 34.16], [-4.99, -8.74, 34.28], [-6.53, -9.9, 33.99], [-1.33, -7.22, 33.89], [-4.21, -4.43, 50.86], [-3.93, -7.48, 50.71], [-3.0, -5.75, 50.46], [-1.56, -7.06, 50.57], [-5.35, -3.13, 50.19], [-3.13, -5.7, 48.67], [-5.24, -3.22, 48.41], [-3.0, -5.79, 46.89], [-3.84, -7.56, 46.7], [-5.38, -3.13, 46.56], [-1.44, -7.19, 46.33], [-4.11, -4.42, 46.29], [-2.83, -5.84, 44.61], [-5.48, -3.07, 44.57], [-1.55, -7.13, 44.36], [-5.56, -5.56, 44.18], [-3.94, -4.47, 43.98], [-1.71, -7.06, 42.53], [-3.84, -4.59, 42.2], [-1.62, -7.17, 40.74], [-5.41, -3.23, 40.54], [-4.0, -4.52, 40.37], [-5.49, -5.72, 40.15], [-2.73, -5.81, 40.11], [-1.43, -7.23, 38.42], [-4.11, -4.46, 38.39], [-5.58, -5.66, 38.18], [-4.17, -6.95, 38.01], [-2.55, -5.86, 37.83], [-5.72, -5.58, 36.31], [-2.42, -5.92, 36.05], [-5.61, -5.68, 34.53], [-3.99, -4.59, 34.12], [-2.55, -5.91, 34.26], [-4.07, -7.04, 34.06], [-6.76, -4.35, 33.88], [-1.75, -1.57, 50.86], [-1.46, -4.62, 50.71], [-0.54, -2.89, 50.46], [-6.98, -4.2, 50.57], [-2.88, -0.27, 50.19], [-0.67, -2.84, 48.67], [-2.77, -0.36, 48.41], [-0.54, -2.93, 46.89], [-1.37, -4.7, 46.7], [-2.92, -0.27, 46.56], [-6.86, -4.33, 46.33], [-1.65, -1.56, 46.29], [-8.25, -2.99, 44.61], [-3.02, -0.21, 44.57], [-6.97, -4.27, 44.36], [-3.09, -2.7, 44.18], [-1.47, -1.62, 43.98], [-7.14, -4.2, 42.53], [-1.37, -1.73, 42.2], [-7.04, -4.31, 40.74], [-2.95, -0.37, 40.54], [-1.54, -1.66, 40.37], [-3.02, -2.86, 40.15], [-8.15, -2.95, 40.11], [-6.86, -4.38, 38.42], [-1.64, -1.59, 38.38], [-3.12, -2.8, 38.18], [-1.71, -4.08, 38.02], [-7.97, -3.0, 37.84], [-3.28, -2.73, 36.31], [-7.85, -3.09, 36.06], [-3.17, -2.8, 34.53], [-1.54, -1.71, 34.2], [-7.97, -3.01, 34.28], [-1.62, -4.16, 34.01], [-4.29, -1.47, 33.88]], "relaxed_positions_A": [[-3.95, -8.2, 6.74], [-5.92, -11.09, 6.91], [-5.92, -6.39, 6.93], [-5.91, -1.64, 6.93], [-3.94, -3.49, 7.17], [-3.94, -8.93, 9.09], [-5.92, -10.78, 9.33], [-5.92, -6.03, 9.33], [-5.91, -1.34, 9.35], [-3.95, -4.21, 9.55], [-5.92, -8.1, 12.11], [-3.94, -11.0, 12.35], [-3.94, -6.28, 12.36], [-3.94, -1.57, 12.36], [-5.92, -3.41, 12.62], [-5.92, -8.81, 14.51], [-3.94, -10.66, 14.77], [-3.94, -5.95, 14.77], [-3.94, -1.23, 14.78], [-5.92, -4.12, 15.02], [-3.94, -7.99, 17.54], [-5.92, -10.88, 17.78], [-5.92, -6.17, 17.79], [-5.92, -1.45, 17.8], [-3.94, -3.3, 18.06], [-3.94, -8.7, 19.94], [-5.92, -10.55, 20.2], [-5.92, -5.83, 20.21], [-5.92, -1.12, 20.22], [-3.94, -4.01, 20.46], [-5.92, -7.88, 22.98], [-3.94, -10.77, 23.22], [-3.94, -6.05, 23.23], [-3.94, -1.34, 23.23], [-5.92, -3.19, 23.49], [-5.92, -8.59, 25.38], [-3.94, -10.43, 25.64], [-3.94, -5.72, 25.64], [-3.94, -1.0, 25.65], [-5.92, -3.9, 25.89], [-3.93, -7.72, 28.44], [-5.91, -10.62, 28.64], [-5.91, -5.92, 28.71], [-5.86, -1.12, 28.64], [-3.93, -3.03, 28.83], [-3.91, -8.43, 30.83], [-5.88, -10.5, 31.09], [-5.91, -5.52, 31.1], [-5.86, -0.9, 31.06], [-3.94, -3.67, 31.2], [-7.89, -8.2, 6.74], [-1.97, -11.09, 6.91], [-1.98, -6.39, 6.93], [-1.97, -1.64, 6.93], [-7.89, -3.49, 7.17], [-7.89, -8.93, 9.09], [-1.97, -10.78, 9.33], [-1.98, -6.03, 9.33], [-1.97, -1.34, 9.35], [-7.89, -4.21, 9.55], [-1.97, -8.1, 12.11], [-7.89, -11.0, 12.35], [-7.89, -6.28, 12.36], [-7.89, -1.57, 12.36], [-1.97, -3.41, 12.62], [-1.97, -8.81, 14.51], [-7.89, -10.66, 14.77], [-7.89, -5.95, 14.77], [-7.89, -1.23, 14.78], [-1.97, -4.12, 15.02], [-7.89, -7.99, 17.54], [-1.97, -10.88, 17.78], [-1.97, -6.17, 17.79], [-1.97, -1.45, 17.8], [-7.89, -3.3, 18.06], [-7.89, -8.7, 19.94], [-1.97, -10.55, 20.2], [-1.97, -5.83, 20.21], [-1.97, -1.12, 20.22], [-7.89, -4.01, 20.46], [-1.97, -7.88, 22.98], [-7.89, -10.77, 23.22], [-7.89, -6.05, 23.23], [-7.89, -1.34, 23.23], [-1.97, -3.19, 23.49], [-1.97, -8.59, 25.38], [-7.89, -10.43, 25.64], [-7.89, -5.72, 25.64], [-7.89, -1.0, 25.65], [-1.97, -3.9, 25.89], [-7.89, -7.73, 28.48], [-1.96, -10.59, 28.64], [-1.97, -5.9, 28.68], [-1.92, -1.18, 28.63], [-7.87, -3.02, 28.89], [-7.91, -8.44, 30.88], [-1.98, -10.14, 31.04], [-2.0, -5.53, 31.08], [-1.99, -0.91, 31.05], [-7.91, -3.74, 31.24], [-9.14, -10.16, 50.91], [-6.88, -1.78, 50.75], [-5.96, -0.05, 50.5], [-4.51, -1.36, 50.62], [-2.39, -8.86, 50.24], [-8.06, -11.44, 48.71], [-2.28, -8.96, 48.45], [-5.96, -0.09, 46.93], [-6.79, -1.86, 46.75], [-2.42, -8.86, 46.6], [-4.4, -1.49, 46.38], [-9.04, -10.15, 46.33], [-5.78, -0.14, 44.66], [-2.52, -8.8, 44.61], [-4.51, -1.43, 44.4], [-2.6, -11.29, 44.22], [-8.86, -10.21, 44.03], [-4.67, -1.35, 42.57], [-8.76, -10.32, 42.24], [-4.57, -1.47, 40.78], [-2.45, -8.96, 40.59], [-8.93, -10.25, 40.41], [-0.56, -0.02, 40.2], [-5.68, -0.1, 40.15], [-4.4, -1.54, 38.48], [-9.03, -10.19, 38.43], [-2.63, -11.39, 38.21], [-7.14, -1.24, 38.06], [-5.51, -0.15, 37.89], [-2.78, -11.28, 36.36], [-5.38, -0.22, 36.11], [-2.67, -11.4, 34.58], [-8.92, -10.31, 34.2], [-5.52, -0.19, 34.32], [-7.05, -1.32, 34.12], [-3.8, -10.09, 33.86], [-6.67, -7.31, 50.91], [-6.39, -10.35, 50.75], [-5.46, -8.62, 50.5], [-4.02, -9.94, 50.62], [-7.81, -6.0, 50.24], [-5.6, -8.58, 48.71], [-7.7, -6.1, 48.45], [-5.46, -8.66, 46.93], [-6.3, -10.44, 46.75], [-7.84, -6.0, 46.6], [-3.9, -10.07, 46.38], [-6.57, -7.29, 46.33], [-5.29, -8.72, 44.66], [-7.94, -5.94, 44.61], [-4.01, -10.01, 44.4], [-8.02, -8.43, 44.22], [-6.4, -7.35, 44.03], [-4.17, -9.93, 42.57], [-6.3, -7.47, 42.24], [-4.08, -10.05, 40.78], [-7.87, -6.11, 40.59], [-6.46, -7.39, 40.41], [-7.95, -8.6, 40.2], [-5.19, -8.68, 40.15], [-3.9, -10.11, 38.49], [-6.57, -7.33, 38.43], [-8.05, -8.54, 38.21], [-6.64, -9.82, 38.08], [-5.02, -8.74, 37.88], [-8.18, -8.46, 36.36], [-4.88, -8.86, 36.1], [-8.07, -8.54, 34.57], [-6.44, -7.48, 34.21], [-4.99, -8.76, 34.3], [-6.54, -9.92, 34.04], [-1.33, -7.24, 33.94], [-4.21, -4.45, 50.91], [-3.93, -7.49, 50.75], [-3.0, -5.76, 50.5], [-1.55, -7.08, 50.62], [-5.34, -3.14, 50.24], [-3.13, -5.72, 48.71], [-5.24, -3.24, 48.45], [-3.0, -5.81, 46.93], [-3.84, -7.58, 46.75], [-5.38, -3.14, 46.6], [-1.44, -7.21, 46.38], [-4.11, -4.43, 46.33], [-2.83, -5.86, 44.66], [-5.48, -3.08, 44.61], [-1.55, -7.15, 44.4], [-5.56, -5.57, 44.22], [-3.93, -4.49, 44.03], [-1.71, -7.07, 42.57], [-3.83, -4.61, 42.24], [-1.61, -7.19, 40.78], [-5.41, -3.25, 40.59], [-4.0, -4.53, 40.41], [-5.48, -5.74, 40.2], [-2.72, -5.82, 40.15], [-1.43, -7.25, 38.48], [-4.11, -4.48, 38.43], [-5.59, -5.68, 38.2], [-4.17, -6.96, 38.05], [-2.55, -5.88, 37.87], [-5.72, -5.6, 36.36], [-2.42, -5.95, 36.09], [-5.61, -5.7, 34.57], [-3.99, -4.62, 34.19], [-2.55, -5.93, 34.29], [-4.07, -7.06, 34.11], [-6.76, -4.37, 33.95], [-1.74, -1.59, 50.91], [-1.46, -4.63, 50.75], [-0.54, -2.91, 50.5], [-6.98, -4.22, 50.62], [-2.88, -0.28, 50.24], [-0.67, -2.86, 48.71], [-2.77, -0.38, 48.45], [-0.53, -2.95, 46.93], [-1.37, -4.72, 46.75], [-2.91, -0.29, 46.6], [-6.86, -4.35, 46.38], [-1.64, -1.57, 46.33], [-8.25, -3.0, 44.66], [-3.02, -0.22, 44.61], [-6.97, -4.29, 44.4], [-3.09, -2.71, 44.22], [-1.47, -1.63, 44.03], [-7.13, -4.21, 42.57], [-1.37, -1.75, 42.24], [-7.04, -4.33, 40.78], [-2.95, -0.39, 40.59], [-1.53, -1.67, 40.41], [-3.02, -2.88, 40.2], [-8.15, -2.96, 40.15], [-6.86, -4.39, 38.48], [-1.64, -1.61, 38.43], [-3.13, -2.82, 38.2], [-1.71, -4.1, 38.07], [-7.98, -3.02, 37.88], [-3.28, -2.75, 36.35], [-7.86, -3.1, 36.1], [-3.17, -2.82, 34.56], [-1.54, -1.73, 34.24], [-7.97, -3.03, 34.3], [-1.62, -4.18, 34.07], [-4.3, -1.49, 33.94]], "largest_force_eV_per_A": 0.049}, "run_times": ["structure search with the learned potential PET-MAD and D3 (244 atoms): 757 s on 16 vCPUs (AMD EPYC).", "r²SCAN+rVV10 potentials and edges of a bulk crystal in our DFT code, 2 runs (10 to 12 atoms): 6 to 7 s each on 16 vCPUs (AMD EPYC).", "HSE06 band edges of a bulk crystal in our DFT code, 2 runs (10 to 12 atoms): 10 to 13 s each on 16 vCPUs (AMD EPYC).", "r²SCAN+rVV10 relaxation of a slab in our DFT code, 3 runs (100 to 244 atoms): 80 to 1,055 s each on 16 vCPUs (AMD EPYC, Intel Xeon).", "r²SCAN+rVV10 single point of a slab in our DFT code, 3 runs (100 to 244 atoms): 79 to 428 s each on 16 vCPUs (AMD EPYC, Intel Xeon)."]}